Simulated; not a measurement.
{"film": "amorphous In–Ga–Zn oxide (In:Ga:Zn = 3:1:1)", "defect": "two H in an oxygen vacancy", "series": "Pairs of H in oxygen vacancies in amorphous In–Ga–Zn oxide (In:Ga:Zn = 3:1:1), from site to site", "method": "Plane-wave PAW DFT in our DFT code, at the one k-point (¼, ¼, ¼) and at the film's own fixed lattice. r²SCAN found the structures, with the middle of a smooth cutoff at 330 eV in the searches and then at 540 eV. HSE06, DD-PBE0 and HISS are single points at those structures, at 510 eV. DD-PBE0 has 1/ε∞ = 0.26 of exact exchange, by the film's calculated ε∞, and HISS is a double range-separated hybrid. An even number of electrons was relaxed without spin, and then tested for a lower magnetic state in r²SCAN, but in the hybrids only at saddles with a narrow gap. \"HSE06, relaxed\" is no single point, but has each structure converged again in HSE06. At each charge DFT relaxed starting structures about the site, and for a full shell that stayed there a learned potential proposed more. The lowest form at the site was taken, which needn't be the lowest in the cell. Where hops were searched, it then settled, step by step, into any lower minimum that it reaches with its electrons kept, either over less than 0.2 eV or, if that minimum is no hop away, by a way no higher than its lowest hop. Values are for the settled form unless they say otherwise. At charge 0 only forms with both H on metals were searched, and others may lie lower. At +2, which was searched less widely, the pair is H₂, or one H on metal with a hydroxyl near it. A hop moves an O or H by over 1.5 Å to another site, or changes what an H is bonded to. It keeps any trapped electrons at every minimum and saddle on its way, and in r²SCAN has a barrier back of at least 0.15 eV. Its barrier is r²SCAN's highest saddle over the start, with no zero-point energy or correction for images. Where it has several, those within 0.1 eV of that one were tested too, and some lower ones, as where its prefactor is large. Its rate adds the waiting time over any of them that lengthens the wait by a quarter or more in some method. An untested one may still be the slowest. A rate is along that one way, and counts no time in any minimum but the start. A hop's end may fall further. A single hop may be undone, so these aren't the activation energies of diffusion. Climbing-image nudged elastic bands (NEBs) ran towards the likeliest neighbouring minima. A saddle was sought at each hump, and any that converged was relaxed down both sides, until saddles, or NEBs with no hump, joined the two ends, or a few rounds had run. The lowest hops found are given, with each sort of end in turn. Rates are from harmonic transition-state theory with quantum modes and no thermal expansion, times Skodje and Truhlar's tunnelling factor for a parabolic barrier. A prefactor is one saddle's rate divided by exp(−barrier/kT), so it includes the zero-point energy, which the barrier leaves out. Every method's rate has r²SCAN's prefactor, in which any other mode within 15 cm⁻¹ of zero counts as 15. The modes are the whole cell's, at the lower cutoff. Structures and charges are r²SCAN's. In, Ga and Zn count as bonded to O within 2.65, 2.35 and 2.5 Å, and to H within 2.45, 2.2 and 2.25. A bond to O is broken or made if it passes that by 0.15 Å on both sides. Coordinates are in Å from the O, the vacant site, the H or the middle of two H.", "film's_making": "The film is modelled by 8 cubic, periodic and stoichiometric cells of 168 atoms, with no surface and no hydrogen of their own. A learned potential cooled each from a melt, at 10 K/ps from 1,900 to 700 K, at no pressure. r²SCAN relaxed the cells to zero pressure, though a cube keeps a shear stress of about 1 GPa, and aged them: it put a vacancy (neutral, and +2) or a proton at each O, or a hydride beside each metal atom, relaxed, undid that and relaxed again, and kept any form that was over 0.04 eV lower with no O–O or metal–metal bond. A wider search can still find lower ones. A sputtered or ALD film isn't made so, and its structure may differ.", "known_errors": "At 34 sites r²SCAN's search was repeated with twice the effort and another seed. Of their 50 lowest barriers, 37 stayed within 0.05 eV. The rest moved by a median of 24%, and three several-fold, mostly as the defect began in another form. At the full cutoff and with opposite finite differences, 12 hops' r²SCAN prefactors moved by 0.08 of a decade (root mean square; 20%), but the harmonic approximation itself wasn't tested. Converged again in cells eight times as large, in r²SCAN at the lower cutoff, 61 barriers moved by 0.10 eV (root mean square; 12% of their mean), and most where the defect rearranges the film widely. Nine more had saddles whose filled level lay over r²SCAN's conduction edge or within 0.3 eV of it, and at least four of those ionised. Even with their electrons kept at the defect, the nine fell by 25% on average (17% in HSE06 at those structures), and two by over 75%. At the same structures, 31 r²SCAN barriers differed in VASP by 0.05 eV (root mean square; 6%). Against the RPA at the same structures, 36 barriers of defects with H were on average 12% lower in r²SCAN, and 7 to 8% in HSE06 and DD-PBE0, while HISS's scattered by 12%. For 24 of bare vacancies, the root mean square difference was 5% in HSE06 and DD-PBE0, 10% in r²SCAN and 14% in HISS.", "lab_check": "We found no measured barrier or rate that is known to be this defect's, so these values are unchecked. Models of films' anneals and transistors' drift that were built on like calculations have missed their tests against measurements.", "cell": {"atoms": "In42 Ga14 Zn14 O98", "side_Å": 13.04, "film's_density_g/cm³": 6.27}, "site": "cell 6, site 84 (In4), an O that was chosen at random, apart from its cell's others", "charges": [{"charge": "0", "start": {"vacant_O_site_in_the_perfect_film": {"its_metals_(and_how_many_O_each_has)": "In at 2.10 Å (5 O), In at 2.18 Å (6 O), In at 2.23 Å (5 O), In at 2.40 Å (6 O)", "Bader_charge_e": -1.29, "electron's_potential_energy_over_the_mean_at_O_eV": -0.18}, "hydrogen_is": "two H on metals", "hydrogen": [{"nearest_O_Å": 2.707, "its_metals": "In at 1.94 Å (5 O), In at 1.99 Å (5 O)", "other_H_Å": 2.733, "Bader_charge_e": -0.5}, {"nearest_O_Å": 2.495, "its_metals": "Zn at 1.75 Å (3 O), In at 1.83 Å (4 O)", "other_H_Å": 2.733, "Bader_charge_e": -0.42}]}, "search": "61 relaxations at neighbouring places, 20 NEBs and 24 saddles", "ionising": "It can give electrons to the conduction band, as it becomes one H on metal and a hydroxyl. In r²SCAN the lowest such way found has its top 0.91 eV over the start. That is only an upper bound, and has no rate, since the band lies well over its true edge at this k-point.", "hops": [{"hop": "H moves among the metals", "saddles_on_the_way": 2, "H_moves_Å": [1.27, 2.66], "film's_change": {"furthest_move": "O by 1.05 Å", "move_over_0.5_Å": "3 O", "bonds_broken": "1 In–O", "bonds_made": "1 Zn–O"}, "saddle": {"its_unstable_mode_moves_most": "H", "hydrogen": [{"nearest_O_Å": 2.547, "its_metals": "In at 1.88 Å (4 O), In at 2.15 Å (5 O), In at 2.39 Å (5 O)", "other_H_Å": 2.152, "Bader_charge_e": -0.48}, {"nearest_O_Å": 2.587, "its_metals": "In at 1.77 Å (4 O)", "other_H_Å": 2.152, "Bader_charge_e": -0.44}], "atoms_within_3.5_Å_of_the_moving_H_xyz": "H 0.00 0.00 0.00; In 0.99 0.53 -1.36; H -1.58 -1.42 -0.33; In -0.97 -1.94 1.37; O 2.41 0.93 0.12; O -0.81 1.61 -2.03; In -2.48 0.40 -1.04; O -0.31 1.34 2.49; O 1.08 -1.84 1.92; In 1.38 2.14 1.55; O -2.31 2.04 0.35; O 0.63 -0.91 -2.93; Ga -1.00 2.99 -0.75; O 0.68 3.23 -0.13; O -2.64 -0.61 2.08", "imaginary_wavenumber_cm⁻¹": 87}, "end": {"hydrogen_is": "two H on metals", "hydrogen": [{"nearest_O_Å": 2.512, "its_metals": "In at 1.78 Å (4 O), In at 2.04 Å (5 O)", "other_H_Å": 2.193, "Bader_charge_e": -0.42}, {"nearest_O_Å": 2.532, "its_metals": "In at 1.94 Å (4 O), In at 2.00 Å (5 O)", "other_H_Å": 2.193, "Bader_charge_e": -0.47}]}, "end_over_the_start_eV": {"r²SCAN": 0.14, "HSE06": 0.17, "DD-PBE0": 0.18, "HISS": 0.22}, "barrier_eV": {"r²SCAN": 0.3, "HSE06": 0.32, "DD-PBE0": 0.32, "HISS": 0.38}, "barrier's_range_across_methods": {"eV": 0.07, "percent_of_their_mean": 22}, "zero-point_change_eV": -0.06, "other_saddles_that_slow_it": [{"over_r²SCAN's_highest_eV": {"r²SCAN": -0.24, "HSE06": -0.23, "DD-PBE0": -0.23, "HISS": -0.24}, "imaginary_wavenumber_cm⁻¹": 69, "zero-point_change_eV": -0.02, "prefactor_THz": {"100 °C": 5.0, "250 °C": 4.9, "400 °C": 4.9}}], "rates": {"100 °C": {"prefactor_THz": 170.0, "log10_of_the_rate_per_second": {"r²SCAN": 10.1, "HSE06": 10.0, "DD-PBE0": 9.9, "HISS": 9.1}, "range_in_decades": 1.0, "H's_rate_over_D's": 1.2}, "250 °C": {"prefactor_THz": 140.0, "log10_of_the_rate_per_second": {"r²SCAN": 11.2, "HSE06": 11.1, "DD-PBE0": 11.0, "HISS": 10.5}, "range_in_decades": 0.7, "H's_rate_over_D's": 1.1}, "400 °C": {"prefactor_THz": 130.0, "log10_of_the_rate_per_second": {"r²SCAN": 11.7, "HSE06": 11.6, "DD-PBE0": 11.6, "HISS": 11.1}, "range_in_decades": 0.5, "H's_rate_over_D's": 1.1}}, "notes": ["At the end, relaxing in HSE06 led to another structure, with a move of 0.6 Å, so that has no value.", "Its rates, and H's over D's (in r²SCAN), count the other saddle given too, while the barrier and the prefactor beside them are those of r²SCAN's highest alone. A height over it is from single points at both saddles, as the search left them, with spin tested only at a narrow gap."]}, {"hop": "from two H on metals to H₂", "saddles_on_the_way": 2, "H_moves_Å": [2.36, 0.31], "film's_change": {"furthest_move": "O by 0.94 Å", "move_over_0.5_Å": "2 O and 1 In", "bonds_broken": "1 In–O", "bonds_made": "1 Zn–O"}, "saddle": {"its_unstable_mode_moves_most": "H", "hydrogen": [{"nearest_O_Å": 2.756, "its_metals": "In at 1.95 Å (4 O), In at 2.44 Å (4 O)", "other_H_Å": 1.009, "Bader_charge_e": -0.16}, {"nearest_O_Å": 2.503, "its_metals": "In at 1.81 Å (4 O)", "other_H_Å": 1.009, "Bader_charge_e": -0.27}], "atoms_within_3.5_Å_of_the_moving_H_xyz": "H 0.00 0.00 0.00; H 0.95 -0.01 -0.33; In -0.73 -0.77 1.63; In 1.48 1.44 -1.30; In -2.11 1.40 -0.69; In -0.57 -1.59 -2.16; O 1.52 -0.69 2.19; O 0.88 -2.42 -0.98; O -1.67 0.23 -2.42; O -0.33 2.51 -1.56; O 0.97 0.07 -2.90; O 2.57 2.03 0.35; O -2.42 0.47 2.40", "imaginary_wavenumber_cm⁻¹": 579}, "end": {"hydrogen_is": "H₂", "hydrogen": [{"nearest_O_Å": 2.049, "its_metals": "In at 2.38 Å (4 O)", "other_H_Å": 0.75, "Bader_charge_e": 0.03}, {"nearest_O_Å": 2.137, "its_metals": "Zn at 2.21 Å (4 O), In at 2.25 Å (4 O)", "other_H_Å": 0.75, "Bader_charge_e": -0.08}], "trapped_electrons": {"of_the_highest_filled_level": "In with 4 O has 22% (and gains 0.70 e), In with 5 O has 15% (and gains 0.41 e)", "closest_of_those_metals": "In–In at 3.11 Å, against 3.69 in the perfect film"}}, "end_over_the_start_eV": {"r²SCAN": 0.4, "HSE06": 0.4, "DD-PBE0": 0.41, "HISS": 0.52}, "barrier_eV": {"r²SCAN": 0.99, "HSE06": 1.04, "DD-PBE0": 1.07, "HISS": 1.22}, "barrier's_range_across_methods": {"eV": 0.23, "percent_of_their_mean": 21}, "zero-point_change_eV": -0.07, "rates": {"100 °C": {"prefactor_THz": 370.0, "log10_of_the_rate_per_second": {"HSE06": 0.5, "DD-PBE0": 0.1, "HISS": -1.9}, "range_in_decades": 2.4, "H's_rate_over_D's": 1.7}, "250 °C": {"prefactor_THz": 270.0, "log10_of_the_rate_per_second": {"HSE06": 4.4, "DD-PBE0": 4.1, "HISS": 2.7}, "range_in_decades": 1.7, "H's_rate_over_D's": 1.5}, "400 °C": {"prefactor_THz": 230.0, "log10_of_the_rate_per_second": {"HSE06": 6.6, "DD-PBE0": 6.3, "HISS": 5.2}, "range_in_decades": 1.3, "H's_rate_over_D's": 1.4}}, "notes": ["At the saddle, in r²SCAN, the highest filled level lies over the conduction edge or within 0.3 eV of it, so in a larger cell the band may take its electrons."]}, {"hop": "from two H on metals to one H on metal and a hydroxyl", "saddles_on_the_way": 1, "H_moves_Å": [2.1, 0.11], "film's_change": {"furthest_move": "In by 0.64 Å", "move_over_0.5_Å": "1 In", "bonds_broken": "1 In–O"}, "saddle": {"its_unstable_mode_moves_most": "H", "hydrogen": [{"nearest_O_Å": 1.454, "its_metals": "In at 2.00 Å (4 O), In at 2.13 Å (5 O)", "other_H_Å": 3.785, "Bader_charge_e": -0.14}, {"nearest_O_Å": 2.463, "its_metals": "Zn at 1.79 Å (3 O), In at 1.83 Å (4 O)", "other_H_Å": 3.785, "Bader_charge_e": -0.43}], "atoms_within_3.5_Å_of_the_moving_H_xyz": "H 0.00 0.00 0.00; O -0.92 0.14 1.12; In 1.16 -1.63 0.09; In -0.61 0.97 -1.80; O -0.80 -2.52 0.22; In -2.53 -1.09 0.40; In -0.68 2.20 1.62; O -0.50 2.75 -0.50; O 0.95 -1.08 2.54; O -2.53 0.06 -1.47; O 1.47 2.00 1.56; Ga -0.85 -0.75 2.97; O 3.08 -1.19 0.94", "imaginary_wavenumber_cm⁻¹": 1295}, "end": {"hydrogen_is": "one H on metal and a hydroxyl", "hydrogen": [{"nearest_O_Å": 0.97, "next_O_Å": 2.33, "between_those_O_Å": 2.66, "nearest_O's_metals": "In at 2.15 Å (5 O), Ga at 2.17 Å (5 O), In at 2.22 Å (6 O)", "other_H_Å": 4.373, "Bader_charge_e": 0.53}, {"nearest_O_Å": 2.477, "its_metals": "Zn at 1.81 Å (3 O), In at 1.83 Å (4 O)", "other_H_Å": 4.373, "Bader_charge_e": -0.46}], "trapped_electrons": {"of_the_highest_filled_level": "In with 3 O has 19% (and gains 0.81 e), In with 5 O has 11% (and gains 0.33 e)", "closest_of_those_metals": "In–In at 3.34 Å, against 3.69 in the perfect film"}}, "end_over_the_start_eV": {"r²SCAN": 0.16, "HSE06": 0.09, "DD-PBE0": 0.11, "HISS": 0.27}, "barrier_eV": {"r²SCAN": 1.12, "HSE06": 1.17, "DD-PBE0": 1.19, "HISS": 1.4}, "barrier's_range_across_methods": {"eV": 0.27, "percent_of_their_mean": 23}, "zero-point_change_eV": -0.06, "rates": {"100 °C": {"prefactor_THz": 390.0, "log10_of_the_rate_per_second": {"r²SCAN": -0.6, "HSE06": -1.2, "DD-PBE0": -1.5, "HISS": -4.3}, "range_in_decades": 3.7, "H's_rate_over_D's": 3.7}, "250 °C": {"prefactor_THz": 130.0, "log10_of_the_rate_per_second": {"r²SCAN": 3.3, "HSE06": 2.9, "DD-PBE0": 2.6, "HISS": 0.7}, "range_in_decades": 2.6, "H's_rate_over_D's": 2.1}, "400 °C": {"prefactor_THz": 91.0, "log10_of_the_rate_per_second": {"r²SCAN": 5.6, "HSE06": 5.2, "DD-PBE0": 5.0, "HISS": 3.5}, "range_in_decades": 2.1, "H's_rate_over_D's": 1.8}}}], "notes": ["At the start, relaxing in HSE06 led to another structure, with a move of 0.5 Å, so that has no value."]}], "note_on_the_runs": "A run of rough relaxations has up to four, with the time of all and the steps of the longest.", "run_times": ["rough r²SCAN relaxations of a search, in our DFT code, 16 runs (169 atoms): 410 to 670 s each on 8 vCPUs (AMD EPYC).", "rough r²SCAN bands, with their saddles and descents, in our DFT code, 20 runs (169 atoms): 176 to 2,175 s each on 8 vCPUs (AMD EPYC, Intel Xeon).", "r²SCAN saddle search and single point, in our DFT code, 4 runs (169 atoms): 310 to 345 s each on 8 vCPUs (AMD EPYC).", "single points in HSE06, DD-PBE0, HISS, with the search for lower states, in our DFT code, 6 runs (169 atoms): 39 to 128 s each on one H200.", "HSE06 saddle search and single point, in our DFT code, 3 runs (169 atoms): 32 to 38 s each on one H200.", "r²SCAN relaxation and single point, in our DFT code, 3 runs (169 atoms): 291 to 357 s each on 8 vCPUs (AMD EPYC).", "HSE06 relaxation and single point, in our DFT code, 3 runs (169 atoms): 25 to 35 s each on one H200.", "the whole cell's rough r²SCAN force constants, by finite differences, in our DFT code, 4 runs (169 atoms): 188 to 240 s each on one H200.", "the whole cell's rough r²SCAN force constants, by finite differences, in our DFT code (169 atoms): 208 s on one H100.", "single points in r²SCAN, HSE06, DD-PBE0, HISS, with the search for lower states, in our DFT code, 2 runs (169 atoms): 45 to 56 s each on one H100."]}